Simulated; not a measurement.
{"series": "Selective deposition: Hf(NMe₂)₄ [tetrakis(dimethylamido)hafnium] on a layer of CF₃COOH [trifluoroacetic acid] on each surface", "what_changes": "the surface", "about": "These values are gathered from the members' own records, and the series may have further members that aren't given here. A pair of members is compared in the methods that have both. The methods disagree on it if two put it in opposite orders, each by more than any stated margin, and it's otherwise too close to tell if one is within that margin. Signs are counted likewise. A percentage is null where the mean size is within the margin. Agreement between methods doesn't show that they're right.", "quantities": [{"quantity": "the whole precursor's adsorption energy on the full layer, in eV", "methods_and_checks": ["Plane-wave PAW DFT on slabs in the DFT code. Learned potentials proposed the structures, r²SCAN+rVV10 converged them, and any other method is a single point on those. Energies have no zero-point terms. Each member has the fastest of its searched reactions, by transition-state theory at 250 °C and 10 Pa, so the sort can change along the series. A product can fall back until its by-product leaves, or until a further step uses it up, which is assumed to take a second. An H atom that splits off an arriving molecule on a metal is assumed not to return. The layer is one packing in a small periodic cell, on an ideal slab, and a missing molecule repeats in every cell. A real layer has a range of gaps, and boundaries and dirt, and can spread aside to make room. A co-reactant can also change it, as by hydrolysing a silane's remaining ligands. So these numbers don't say whether a real film grows. No barrier in a layer has been checked against a measurement. Forty cases on layers were searched again, from another seed and with twice the effort. In r²SCAN+rVV10, 76 bound states moved by 0.06 eV on average (5% of the binding), and three were lower by 0.2 to 0.9 eV. 126 reactions' tops moved by 0.15 eV (13% of their mean distance from the gas's level): 12 were lower by 0.2 to 1.3 eV, and 14 higher by 0.2 to 1.0. So the fastest rate at 250 °C moved over a hundredfold on 17 of 75 faces. Both searches share their potentials and their rules for sites, and can miss the same path. These are calculated steps on ideal slabs, and no forecast of whether or where a film grows, even where the methods agree. A rule that we built on such steps called 22 of 50 published cases of selective deposition rightly (44%), where always saying “no selectivity” gets 25."], "members": [{"member": "amorphous Si₃N₄ with 4.3 NH₂ and 4.3 NH per nm²", "r²SCAN+rVV10": -0.87, "rev-vdW-DF2": -0.62, "optB88-vdW": -1.11, "HSE06-D3(BJ)": -0.59, "ωB97M-V": -0.9}, {"member": "bare Cu(111)", "note": "It's held by a transfer of charge, with no bond, and so this depends on its coverage.", "r²SCAN+rVV10": -1.01, "rev-vdW-DF2": -0.95, "optB88-vdW": -1.33}, {"member": "bare Ru(0001)", "note": "It's held by a transfer of charge, with no bond, and so this depends on its coverage.", "r²SCAN+rVV10": -0.95, "rev-vdW-DF2": -0.8, "optB88-vdW": -1.18}, {"member": "bare W(110)", "note": "It's held by a transfer of charge, with no bond, and so this depends on its coverage.", "r²SCAN+rVV10": -1.31, "rev-vdW-DF2": -1.1, "optB88-vdW": -1.49}]}, {"quantity": "the energy of the fastest reaction's top on the full layer, from the reactants, in eV", "methods_and_checks": ["Plane-wave PAW DFT on slabs in the DFT code. Learned potentials proposed the structures, r²SCAN+rVV10 converged them, and any other method is a single point on those. Energies have no zero-point terms. Each member has the fastest of its searched reactions, by transition-state theory at 250 °C and 10 Pa, so the sort can change along the series. A product can fall back until its by-product leaves, or until a further step uses it up, which is assumed to take a second. An H atom that splits off an arriving molecule on a metal is assumed not to return. The layer is one packing in a small periodic cell, on an ideal slab, and a missing molecule repeats in every cell. A real layer has a range of gaps, and boundaries and dirt, and can spread aside to make room. A co-reactant can also change it, as by hydrolysing a silane's remaining ligands. So these numbers don't say whether a real film grows. No barrier in a layer has been checked against a measurement. Forty cases on layers were searched again, from another seed and with twice the effort. In r²SCAN+rVV10, 76 bound states moved by 0.06 eV on average (5% of the binding), and three were lower by 0.2 to 0.9 eV. 126 reactions' tops moved by 0.15 eV (13% of their mean distance from the gas's level): 12 were lower by 0.2 to 1.3 eV, and 14 higher by 0.2 to 1.0. So the fastest rate at 250 °C moved over a hundredfold on 17 of 75 faces. Both searches share their potentials and their rules for sites, and can miss the same path. These are calculated steps on ideal slabs, and no forecast of whether or where a film grows, even where the methods agree. A rule that we built on such steps called 22 of 50 published cases of selective deposition rightly (44%), where always saying “no selectivity” gets 25."], "members": [{"member": "amorphous Si₃N₄ with 4.3 NH₂ and 4.3 NH per nm²", "note": "N–H* + Hf(NMe₂)₄ → N–Hf(NMe₂)₃* + HNMe₂. ", "rev-vdW-DF2": 0.92, "optB88-vdW": 0.38, "HSE06-D3(BJ)": 1.08, "ωB97M-V": 0.63}, {"member": "bare Cu(111)", "note": "Hf(NMe₂)₄ → C₈H₂₃HfN₄* + H*, by C–H scission. Its product has a HfC₈H₂₃N₄ with no bond to the face or the layer. Whether that would stay wasn't calculated. Somewhere on its path inhibitors have moved across the face, with no barrier calculated for that.", "r²SCAN+rVV10": 2.24, "rev-vdW-DF2": 2.34, "optB88-vdW": 1.71}, {"member": "bare Ru(0001)", "note": "Hf(NMe₂)₄ → C₈H₂₃HfN₄* + H*, by C–H scission. Somewhere on its path inhibitors have moved across the face, with no barrier calculated for that. Somewhere on its path other bonds changed too, or an inhibitor was pushed up.", "r²SCAN+rVV10": 1.87, "rev-vdW-DF2": 2.71, "optB88-vdW": 2.36}, {"member": "bare W(110)", "note": "Hf(NMe₂)₄ → C₈H₂₃HfN₄* + H*, by C–H scission. Its top is a constrained structure, and no saddle. Its product has a HfC₈H₂₃N₄ with no bond to the face or the layer. Whether that would stay wasn't calculated.", "r²SCAN+rVV10": -1.58, "rev-vdW-DF2": -1.33, "optB88-vdW": -1.74}]}, {"quantity": "the whole precursor's adsorption energy on the layer with one molecule missing, in eV", "methods_and_checks": ["Plane-wave PAW DFT on slabs in the DFT code. Learned potentials proposed the structures, r²SCAN+rVV10 converged them, and any other method is a single point on those. Energies have no zero-point terms. Each member has the fastest of its searched reactions, by transition-state theory at 250 °C and 10 Pa, so the sort can change along the series. A product can fall back until its by-product leaves, or until a further step uses it up, which is assumed to take a second. An H atom that splits off an arriving molecule on a metal is assumed not to return. The layer is one packing in a small periodic cell, on an ideal slab, and a missing molecule repeats in every cell. A real layer has a range of gaps, and boundaries and dirt, and can spread aside to make room. A co-reactant can also change it, as by hydrolysing a silane's remaining ligands. So these numbers don't say whether a real film grows. No barrier in a layer has been checked against a measurement. Forty cases on layers were searched again, from another seed and with twice the effort. In r²SCAN+rVV10, 76 bound states moved by 0.06 eV on average (5% of the binding), and three were lower by 0.2 to 0.9 eV. 126 reactions' tops moved by 0.15 eV (13% of their mean distance from the gas's level): 12 were lower by 0.2 to 1.3 eV, and 14 higher by 0.2 to 1.0. So the fastest rate at 250 °C moved over a hundredfold on 17 of 75 faces. Both searches share their potentials and their rules for sites, and can miss the same path. These are calculated steps on ideal slabs, and no forecast of whether or where a film grows, even where the methods agree. A rule that we built on such steps called 22 of 50 published cases of selective deposition rightly (44%), where always saying “no selectivity” gets 25."], "members": [{"member": "amorphous Si₃N₄ with 4.3 NH₂ and 4.3 NH per nm²", "r²SCAN+rVV10": -0.8, "rev-vdW-DF2": -0.67, "optB88-vdW": -1.05, "HSE06-D3(BJ)": -0.76, "ωB97M-V": -0.86}, {"member": "bare Cu(111)", "r²SCAN+rVV10": -1.19, "rev-vdW-DF2": -0.8, "optB88-vdW": -1.37}, {"member": "bare Ru(0001)", "note": "It's held by a transfer of charge, with no bond, and so this depends on its coverage.", "r²SCAN+rVV10": -0.88, "rev-vdW-DF2": -0.76, "optB88-vdW": -1.11}, {"member": "bare W(110)", "note": "It's held by a transfer of charge, with no bond, and so this depends on its coverage.", "r²SCAN+rVV10": -1.46, "rev-vdW-DF2": -1.27, "optB88-vdW": -1.67}]}, {"quantity": "the energy of the fastest reaction's top on the layer with one molecule missing, from the reactants, in eV", "methods_and_checks": ["Plane-wave PAW DFT on slabs in the DFT code. Learned potentials proposed the structures, r²SCAN+rVV10 converged them, and any other method is a single point on those. Energies have no zero-point terms. Each member has the fastest of its searched reactions, by transition-state theory at 250 °C and 10 Pa, so the sort can change along the series. A product can fall back until its by-product leaves, or until a further step uses it up, which is assumed to take a second. An H atom that splits off an arriving molecule on a metal is assumed not to return. The layer is one packing in a small periodic cell, on an ideal slab, and a missing molecule repeats in every cell. A real layer has a range of gaps, and boundaries and dirt, and can spread aside to make room. A co-reactant can also change it, as by hydrolysing a silane's remaining ligands. So these numbers don't say whether a real film grows. No barrier in a layer has been checked against a measurement. Forty cases on layers were searched again, from another seed and with twice the effort. In r²SCAN+rVV10, 76 bound states moved by 0.06 eV on average (5% of the binding), and three were lower by 0.2 to 0.9 eV. 126 reactions' tops moved by 0.15 eV (13% of their mean distance from the gas's level): 12 were lower by 0.2 to 1.3 eV, and 14 higher by 0.2 to 1.0. So the fastest rate at 250 °C moved over a hundredfold on 17 of 75 faces. Both searches share their potentials and their rules for sites, and can miss the same path. These are calculated steps on ideal slabs, and no forecast of whether or where a film grows, even where the methods agree. A rule that we built on such steps called 22 of 50 published cases of selective deposition rightly (44%), where always saying “no selectivity” gets 25."], "members": [{"member": "amorphous Si₃N₄ with 4.3 NH₂ and 4.3 NH per nm²", "note": "N–H* + Hf(NMe₂)₄ → N–Hf(NMe₂)₃* + HNMe₂.", "r²SCAN+rVV10": -0.16, "rev-vdW-DF2": 0.2, "optB88-vdW": -0.3, "HSE06-D3(BJ)": 0.12, "ωB97M-V": -0.16}, {"member": "bare Cu(111)", "note": "Hf(NMe₂)₄ → C₈H₂₃HfN₄* + H*, by C–H scission.", "r²SCAN+rVV10": -0.65, "rev-vdW-DF2": -0.27, "optB88-vdW": -0.84}, {"member": "bare Ru(0001)", "note": "Hf(NMe₂)₄ → C₈H₂₃HfN₄* + H*, by C–H scission.", "r²SCAN+rVV10": -0.02, "rev-vdW-DF2": 0.64, "optB88-vdW": 0.14}, {"member": "bare W(110)", "note": "Hf(NMe₂)₄ → C₈H₂₃HfN₄* + H*, by C–H scission. Its product has a HfC₈H₂₃N₄ with no bond to the face or the layer. Whether that would stay wasn't calculated.", "r²SCAN+rVV10": -1.31, "rev-vdW-DF2": -1.03, "optB88-vdW": -1.41}]}]}